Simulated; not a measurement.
{"series": "Ordered monolayers: R = phenyl; bare WC(0001), ending in W; 3.42 molecules per nm²", "what_changes": "the head", "about": "These values are gathered from the members' own records, and the series may have further members that aren't given here. A pair of members is compared in the methods that have both. The methods disagree on it if two put it in opposite orders, each by more than any stated margin, and it's otherwise too close to tell if one is within that margin. Signs are counted likewise. A percentage is null where the mean size is within the margin. Agreement between methods doesn't show that they're right.", "quantities": [{"quantity": "the energy of the equation, per molecule, in eV", "methods_and_checks": ["Plane-wave PAW DFT in VASP 6.6.1, at 0 K with no vibrations. rev-vdW-DF2 relaxed the structures, and r²SCAN+rVV10, optB88-vdW and BEEF-vdW are single points on those. These calculations missed our marks against measured monolayers, as their changes of work function are off by 69 to 87%, mostly too negative, and their energies are unchecked. A second, harder search of 55 random layers found a packing over 0.1 eV lower for 3 of them, by up to 0.3 eV (16%). It moved their changes of work function, which depend strongly on the packing, by about 0.14 eV (12%) on average, and by up to 1.6 eV."], "members": [{"member": "R–COOH → RCOO* + ½ H₂", "note": "A carboxylate has bent over, and binds through its carbon too. Its dipole is unlike the upright form's. A ring has leant over, and binds the metal through its own carbons, so its values are unlike an upright layer's, which in BEEF-vdW is often the lower.", "rev-vdW-DF2": -3.13, "r²SCAN+rVV10": -3.2, "optB88-vdW": -3.11, "BEEF-vdW": -2.19}, {"member": "R–NH₂ → RNH₂*", "note": "A ring has leant over, and binds the metal through its own carbons, so its values are unlike an upright layer's, which in BEEF-vdW is often the lower.", "rev-vdW-DF2": -2.23, "r²SCAN+rVV10": -2.36, "optB88-vdW": -1.99, "BEEF-vdW": -1.02}, {"member": "R–PO(OH)₂ → RPO₃H* + ½ H₂", "note": "A ring has leant over, and binds the metal through its own carbons, so its values are unlike an upright layer's, which in BEEF-vdW is often the lower.", "rev-vdW-DF2": -3.49, "r²SCAN+rVV10": -3.55, "optB88-vdW": -3.53, "BEEF-vdW": -2.48}, {"member": "R–SH → RS* + ½ H₂", "note": "A ring has leant over, and binds the metal through its own carbons, so its values are unlike an upright layer's, which in BEEF-vdW is often the lower.", "rev-vdW-DF2": -3.36, "r²SCAN+rVV10": -3.47, "optB88-vdW": -3.18, "BEEF-vdW": -2.53}], "agreement": {"margin": 0.1, "all methods": {"on_each_member's_sign": {"agree": 4, "disagree": 0}, "on_each_pair's_order": {"agree": 4, "disagree": 0, "too_close_to_tell": 2}}, "r²SCAN+rVV10 against rev-vdW-DF2": {"on_each_member's_sign": {"agree": 4, "disagree": 0}, "on_each_pair's_order": {"agree": 5, "disagree": 0, "too_close_to_tell": 1}, "mean_difference": -0.0925, "mean_absolute_difference_as_percent_of_the_mean_size": 3.0, "mean_absolute_difference_in_changes_between_members_as_percent_of_their_mean_size": 6.2}, "optB88-vdW against rev-vdW-DF2": {"on_each_member's_sign": {"agree": 4, "disagree": 0}, "on_each_pair's_order": {"agree": 5, "disagree": 0, "too_close_to_tell": 1}, "mean_difference": 0.1, "mean_absolute_difference_as_percent_of_the_mean_size": 3.9, "mean_absolute_difference_in_changes_between_members_as_percent_of_their_mean_size": 24.9}, "BEEF-vdW against rev-vdW-DF2": {"on_each_member's_sign": {"agree": 4, "disagree": 0}, "on_each_pair's_order": {"agree": 5, "disagree": 0, "too_close_to_tell": 1}, "mean_difference": 0.998, "mean_absolute_difference_as_percent_of_the_mean_size": 32.7, "mean_absolute_difference_in_changes_between_members_as_percent_of_their_mean_size": 30.2}}}, {"quantity": "the change of work function, in eV", "methods_and_checks": ["Plane-wave PAW DFT in VASP 6.6.1, at 0 K with no vibrations. rev-vdW-DF2 relaxed the structures, and r²SCAN+rVV10, optB88-vdW and BEEF-vdW are single points on those. These calculations missed our marks against measured monolayers, as their changes of work function are off by 69 to 87%, mostly too negative, and their energies are unchecked. A second, harder search of 55 random layers found a packing over 0.1 eV lower for 3 of them, by up to 0.3 eV (16%). It moved their changes of work function, which depend strongly on the packing, by about 0.14 eV (12%) on average, and by up to 1.6 eV."], "members": [{"member": "R–COOH → RCOO* + ½ H₂", "note": "A carboxylate has bent over, and binds through its carbon too. Its dipole is unlike the upright form's. A ring has leant over, and binds the metal through its own carbons, so its values are unlike an upright layer's, which in BEEF-vdW is often the lower.", "rev-vdW-DF2": -1.16, "r²SCAN+rVV10": -1.37, "optB88-vdW": -1.12, "BEEF-vdW": -1.07}, {"member": "R–NH₂ → RNH₂*", "note": "A ring has leant over, and binds the metal through its own carbons, so its values are unlike an upright layer's, which in BEEF-vdW is often the lower.", "rev-vdW-DF2": -2.66, "r²SCAN+rVV10": -2.98, "optB88-vdW": -2.63, "BEEF-vdW": -2.56}, {"member": "R–PO(OH)₂ → RPO₃H* + ½ H₂", "note": "A ring has leant over, and binds the metal through its own carbons, so its values are unlike an upright layer's, which in BEEF-vdW is often the lower.", "rev-vdW-DF2": -0.35, "r²SCAN+rVV10": -0.47, "optB88-vdW": -0.29, "BEEF-vdW": -0.22}, {"member": "R–SH → RS* + ½ H₂", "note": "A ring has leant over, and binds the metal through its own carbons, so its values are unlike an upright layer's, which in BEEF-vdW is often the lower.", "rev-vdW-DF2": -1.86, "r²SCAN+rVV10": -2.1, "optB88-vdW": -1.8, "BEEF-vdW": -1.75}], "agreement": {"margin": 0.3, "all methods": {"on_each_member's_sign": {"agree": 3, "disagree": 0, "too_close_to_tell": 1}, "on_each_pair's_order": {"agree": 6, "disagree": 0}}, "r²SCAN+rVV10 against rev-vdW-DF2": {"on_each_member's_sign": {"agree": 4, "disagree": 0}, "on_each_pair's_order": {"agree": 6, "disagree": 0}, "mean_difference": -0.223, "mean_absolute_difference_as_percent_of_the_mean_size": 14.8, "mean_absolute_difference_in_changes_between_members_as_percent_of_their_mean_size": 8.3}, "optB88-vdW against rev-vdW-DF2": {"on_each_member's_sign": {"agree": 3, "disagree": 0, "too_close_to_tell": 1}, "on_each_pair's_order": {"agree": 6, "disagree": 0}, "mean_difference": 0.0475, "mean_absolute_difference_as_percent_of_the_mean_size": 3.2, "mean_absolute_difference_in_changes_between_members_as_percent_of_their_mean_size": 1.4}, "BEEF-vdW against rev-vdW-DF2": {"on_each_member's_sign": {"agree": 3, "disagree": 0, "too_close_to_tell": 1}, "on_each_pair's_order": {"agree": 6, "disagree": 0}, "mean_difference": 0.108, "mean_absolute_difference_as_percent_of_the_mean_size": 7.1, "mean_absolute_difference_in_changes_between_members_as_percent_of_their_mean_size": 1.7}}}]}